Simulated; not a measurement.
{"subject": "Diffusion of the O interstitial, at charge -2, along the (101) twin boundary of ZrO2 (monoclinic)", "series": ["Interstitials diffusing along the (101) twin boundary of ZrO2 (monoclinic), in which the moving element or its charge changes", "Diffusion of the O interstitial, at charge -2, along grain boundaries of ZrO2 (monoclinic), in which the boundary changes"], "method": "Plane-wave PAW r²SCAN in our DFT code, at a cutoff of 540 eV, with no spin–orbit coupling, zero-point energy, tunnelling or entropy. The periodic cell has 240 sites and one defect, 9.6 Å from its images. Its size is fixed, as are the atoms at its second boundary, 17.0 Å away. The perfect crystal's cell has 240 sites, and meshes that are about as dense. A learned potential proposed the defect's forms and the hops between them, some of several atoms at once, within about 4.5 Å of the boundary. An optimiser of ours then relaxed on r²SCAN's forces the forms that might be lowest, and the forms and saddles of the lowest routes, aiming at 0.03 eV/Å, on 2 k-points and with a Gaussian smearing of 0.01 eV. Those runs had no spin. Hops in which atoms pass from site to site in a ring round the cell were left out. Each relaxed hop was traced from end to end, in steps that move no atom by more than about 0.7 Å, so a short one may have no points but its ends and its top. No frequencies were calculated. Each energy is a single point on 2 k-points, with a search for lower electronic states, extrapolated from a smearing of 0.01 eV. In the hybrids that search is the program's lighter one. The other methods are such single points on r²SCAN's deciding structures, on 2 k-points, scaled to their own volume of ZrO2: HSE06 (510 eV, lengths × 0.9964), DD-PBE0 (510 eV, lengths × 0.998) and PBEsol (510 eV, lengths × 0.9955). Lengths, charges and moments are r²SCAN's. DD-PBE0 is a dielectric-dependent hybrid, whose share of exact exchange, 0.206, is one over r²SCAN's electronic permittivity of the host. The cell's charge is fixed, on a uniform background, with no correction for its images. Levels are means over the k-points, counted from the perfect crystal's valence edge. One with little share near the defect is the host's. The cell's charge bends the bands, and so shifts them by tenths of an eV or more. A route is a chain of hops that carries the defect on without end, at least partly along the named direction, and its migration barrier is its highest point over that defect's lowest form. Of the host's atoms only O was sent from site to site, so forms and routes with antisites weren't sought, though any that turned up count. They could raise or lower the barrier. The clean boundary has the crystal's composition, and a strongly bound defect may mean that a real one doesn't. Each migration barrier counts from the lowest state in its own cell, so where the boundary binds the mover it can have a higher one than the crystal and still carry more.", "known_errors": "In random cases with a gap, a second search, twice as hard and on another potential, changed the easiest direction's value by 0.14 eV on average (10% of the mean value), and by over 0.1 eV in 2 of 12, and the other direction's by 0.05 eV on average (3% of the mean value), and by over 0.1 eV in 1 of 10. In tests, mostly of metals' grain boundaries, a new search in a cell of about twice the area changed the easiest direction's value by 0.15 eV on average (8% of the mean value), and by over 0.1 eV in 7 of 12, and the other direction's by 0.13 eV on average (6% of the mean value), and by over 0.1 eV in 3 of 11. One ordered boundary or interface at 0 K isn't a real one, which is more disordered and has many routes.", "lab_check": "This sort missed its lab check, of migration barriers in oxides. The mean error of r²SCAN was 2.69 eV for 6 measured activation energies, none in HfO₂ (75% of their size, with all of ours too low). Differences between movers in one oxide were off by 2.33 eV, or 166% of their measured size. A measured one can include the cost of forming the defect, which a migration barrier doesn't.", "clean_boundary": {"method": "r²SCAN", "crystal": "monoclinic", "disorientation_deg": 180.0, "energy_J_m2": 0.55, "excess_volume_A": 0.1, "roomiest_hole_radius_A": 2.11, "roomiest_hole_radius_in_the_bulk_A": 2.04, "repeat_in_coincidence_cells": 1, "found_by": "A search of 7,972 trials on interatomic potentials, ranked by the learned PET-MAD, varied the grains' slide, the boundary's number of atoms and its repeat, at the crystal's composition. r²SCAN relaxed the lowest candidates, and this is the lowest of those that ended soundly, or the simplest that ties with it. Another form lies within 3% of its energy."}, "gap_of_the_perfect_crystal_eV": {"r²SCAN": 4.15, "HSE06": 5.25, "DD-PBE0": 5.58, "PBEsol": 3.64}, "in_the_perfect_crystal": [{"defect": "the O interstitial", "searched": {"PET-MAD": {"starts": 114, "forms": 6, "paths": 133}, "r²SCAN": {"forms": 2, "paths": 1, "further_tops_looked_at": 3}}, "forms": [{"form": "A", "O_atom_farthest_off_a_site": {"neighbours_A": {"Zr": [2.08, 2.11, 2.22], "O": [2.37, 2.42, 2.54, 2.61, 2.62]}, "next_atom_beyond_those_A": 2.74, "Voronoi_volume_A3": 11.7, "from_the_nearest_O_site_A": 1.43, "Bader_charge_e": -1.28}, "host_atoms_well_off_their_sites": 2, "levels": {"r²SCAN": {"highest_filled": {"eV": 0.4, "share_near_the_defect": 0.8}, "lowest_empty": {"eV": 4.16, "share_near_the_defect": 0.02}}, "HSE06": {"highest_filled": {"eV": 0.41, "share_near_the_defect": 0.81}, "lowest_empty": {"eV": 5.26, "share_near_the_defect": 0.02}}}, "over_the_lowest_form_eV": {"r²SCAN": 0.0}}, {"form": "B", "O_atom_farthest_off_a_site": {"neighbours_A": {"O": [1.47]}, "next_atom_beyond_those_A": 2.2, "Voronoi_volume_A3": 10.9, "from_the_nearest_O_site_A": 0.79, "Bader_charge_e": -0.71}, "levels": {"r²SCAN": {"highest_filled": {"eV": 4.25, "share_near_the_defect": 0.05}, "lowest_empty": {"eV": 4.34, "share_near_the_defect": 0.08}}}, "over_the_lowest_form_eV": {"r²SCAN": 5.35}}], "main_hops": [{"hop": 1, "between_forms": ["A", "A"], "atoms_that_move_A": [["O", 1.09], ["O", 1.01]], "O_at_the_top": {"neighbours_A": {"Zr": [2.12, 2.13, 2.15], "O": [2.36, 2.44, 2.63]}, "next_atom_beyond_those_A": 2.67, "Voronoi_volume_A3": 12.0, "Bader_charge_e": -1.31}, "levels": {"r²SCAN": {"highest_filled": {"eV": 0.46, "share_near_the_defect": 0.86}, "lowest_empty": {"eV": 4.17, "share_near_the_defect": 0.04}}, "HSE06": {"highest_filled": {"eV": 0.48, "share_near_the_defect": 0.87}, "lowest_empty": {"eV": 5.27, "share_near_the_defect": 0.04}}}, "top_over_its_two_ends_eV": {"r²SCAN": [0.2, 0.2]}, "top_over_the_lowest_form_eV": {"r²SCAN": 0.2}}], "lowest_route_in_any_direction": {"hops_in_a_repeat": 2, "repeat_A": 5.33, "highest_hop": 1, "migration_barrier_eV": {"r²SCAN": 0.2, "HSE06": 0.22, "DD-PBE0": 0.21, "PBEsol": 0.2}}}], "at_the_boundary": [{"defect": "the O interstitial", "searched": {"PET-MAD": {"starts": 218, "forms": 61, "paths": 266}, "r²SCAN": {"forms": 14, "paths": 10, "further_tops_looked_at": 26}}, "forms": [{"form": "A", "O_atom_farthest_off_a_site": {"height_A": 1.06, "neighbours_A": {"Zr": [2.04, 2.08, 2.26], "O": [2.37, 2.42, 2.54, 2.56]}, "next_atom_beyond_those_A": 2.75, "Voronoi_volume_A3": 11.8, "from_the_nearest_O_site_A": 1.54, "Bader_charge_e": -1.27}, "host_atoms_well_off_their_sites": 2, "levels": {"r²SCAN": {"highest_filled": {"eV": 0.82, "share_near_the_defect": 0.82}, "lowest_empty": {"eV": 4.14, "share_near_the_defect": 0.0}}, "HSE06": {"highest_filled": {"eV": 0.89, "share_near_the_defect": 0.82}, "lowest_empty": {"eV": 5.26, "share_near_the_defect": 0.0}}}, "over_the_lowest_form_eV": {"r²SCAN": 0.0}}, {"form": "B", "O_atom_farthest_off_a_site": {"height_A": 1.01, "neighbours_A": {"Zr": [2.04, 2.06]}, "next_atom_beyond_those_A": 2.35, "Voronoi_volume_A3": 11.9, "from_the_nearest_O_site_A": 1.6, "Bader_charge_e": -1.27}, "host_atoms_well_off_their_sites": 2, "levels": {"r²SCAN": {"highest_filled": {"eV": 0.74, "share_near_the_defect": 0.8}, "lowest_empty": {"eV": 4.14, "share_near_the_defect": 0.0}}, "HSE06": {"highest_filled": {"eV": 0.81, "share_near_the_defect": 0.81}, "lowest_empty": {"eV": 5.26, "share_near_the_defect": 0.0}}}, "over_the_lowest_form_eV": {"r²SCAN": 0.01}}, {"form": "C", "O_atom_farthest_off_a_site": {"height_A": 2.31, "neighbours_A": {"Zr": [2.04, 2.08, 2.25], "O": [2.37, 2.42, 2.55, 2.56]}, "next_atom_beyond_those_A": 2.76, "Voronoi_volume_A3": 11.8, "from_the_nearest_O_site_A": 1.31, "Bader_charge_e": -1.27}, "host_atoms_well_off_their_sites": 4, "levels": {"r²SCAN": {"highest_filled": {"eV": 0.83, "share_near_the_defect": 0.82}, "lowest_empty": {"eV": 4.1, "share_near_the_defect": 0.0}}}, "over_the_lowest_form_eV": {"r²SCAN": 0.05}}, {"form": "D", "O_atom_farthest_off_a_site": {"height_A": 4.37, "neighbours_A": {"Zr": [2.03, 2.06]}, "next_atom_beyond_those_A": 2.36, "Voronoi_volume_A3": 11.9, "from_the_nearest_O_site_A": 1.44, "Bader_charge_e": -1.27}, "host_atoms_well_off_their_sites": 2, "levels": {"r²SCAN": {"highest_filled": {"eV": 0.77, "share_near_the_defect": 0.8}, "lowest_empty": {"eV": 4.1, "share_near_the_defect": 0.0}}}, "over_the_lowest_form_eV": {"r²SCAN": 0.07}}, {"form": "E", "O_atom_farthest_off_a_site": {"height_A": 4.36, "neighbours_A": {"Zr": [2.03, 2.06]}, "next_atom_beyond_those_A": 2.38, "Voronoi_volume_A3": 11.9, "from_the_nearest_O_site_A": 1.46, "Bader_charge_e": -1.27}, "host_atoms_well_off_their_sites": 2, "levels": {"r²SCAN": {"highest_filled": {"eV": 0.73, "share_near_the_defect": 0.79}, "lowest_empty": {"eV": 4.1, "share_near_the_defect": 0.0}}}, "over_the_lowest_form_eV": {"r²SCAN": 0.21}}, {"form": "F", "O_atom_farthest_off_a_site": {"height_A": 0.58, "neighbours_A": {"Zr": [1.98, 2.08]}, "next_atom_beyond_those_A": 2.41, "Voronoi_volume_A3": 12.5, "from_the_nearest_O_site_A": 1.46, "Bader_charge_e": -1.28}, "host_atoms_well_off_their_sites": 2, "levels": {"r²SCAN": {"highest_filled": {"eV": 0.96, "share_near_the_defect": 0.77}, "lowest_empty": {"eV": 4.13, "share_near_the_defect": 0.0}}}, "over_the_lowest_form_eV": {"r²SCAN": 0.28}}, {"form": "G", "O_atom_farthest_off_a_site": {"height_A": 0.52, "neighbours_A": {"Zr": [2.05, 2.09, 2.19], "O": [2.34, 2.48, 2.52]}, "next_atom_beyond_those_A": 2.65, "Voronoi_volume_A3": 12.1, "from_the_nearest_O_site_A": 1.45, "Bader_charge_e": -1.29}, "host_atoms_well_off_their_sites": 2, "levels": {"r²SCAN": {"highest_filled": {"eV": 1.03, "share_near_the_defect": 0.82}, "lowest_empty": {"eV": 4.09, "share_near_the_defect": 0.0}}}, "over_the_lowest_form_eV": {"r²SCAN": 0.41}}, {"form": "H", "O_atom_farthest_off_a_site": {"height_A": 2.21, "neighbours_A": {"Zr": [2.08, 2.09, 2.23], "O": [2.36, 2.42, 2.52, 2.59]}, "next_atom_beyond_those_A": 2.83, "Voronoi_volume_A3": 11.9, "from_the_nearest_O_site_A": 1.34, "Bader_charge_e": -1.29}, "host_atoms_well_off_their_sites": 3, "levels": {"r²SCAN": {"highest_filled": {"eV": 0.9, "share_near_the_defect": 0.84}, "lowest_empty": {"eV": 4.11, "share_near_the_defect": 0.0}}}, "over_the_lowest_form_eV": {"r²SCAN": 0.49}}], "main_hops": [{"hop": 1, "between_forms": ["A", "B"], "atoms_that_move_A": [["Zr", 0.64]], "Zr_at_the_top": {"height_A": 0.02, "neighbours_A": {"O": [2.04, 2.11, 2.11, 2.13, 2.19, 2.27]}, "next_atom_beyond_those_A": 2.87, "Voronoi_volume_A3": 10.2, "Bader_charge_e": 2.71}, "levels": {"r²SCAN": {"highest_filled": {"eV": 0.79, "share_near_the_defect": 0.84}, "lowest_empty": {"eV": 4.14, "share_near_the_defect": 0.0}}}, "top_over_its_two_ends_eV": {"r²SCAN": [0.12, 0.11]}, "top_over_the_lowest_form_eV": {"r²SCAN": 0.12}}, {"hop": 2, "between_forms": ["D", "A"], "atoms_that_move_A": [["O", 1.52], ["O", 1.23], ["O", 1.2]], "O_at_the_top": {"height_A": 2.75, "neighbours_A": {"Zr": [2.02, 2.11, 2.24], "O": [2.41, 2.42, 2.53]}, "next_atom_beyond_those_A": 2.62, "Voronoi_volume_A3": 12.1, "Bader_charge_e": -1.28}, "levels": {"r²SCAN": {"highest_filled": {"eV": 0.84, "share_near_the_defect": 0.95}, "lowest_empty": {"eV": 4.1, "share_near_the_defect": 0.0}}}, "top_over_its_two_ends_eV": {"r²SCAN": [0.44, 0.51]}, "top_over_the_lowest_form_eV": {"r²SCAN": 0.51}}, {"hop": 3, "between_forms": ["G", "B"], "atoms_that_move_A": [["O", 1.97], ["O", 1.24]], "O_at_the_top": {"height_A": 0.07, "neighbours_A": {"Zr": [2.18, 2.3, 2.36, 2.58, 2.75], "O": [2.42, 2.44, 2.45, 2.55, 2.56, 2.62]}, "next_atom_beyond_those_A": 2.93, "Voronoi_volume_A3": 11.6, "Bader_charge_e": -1.32}, "levels": {"r²SCAN": {"highest_filled": {"eV": 0.5, "share_near_the_defect": 0.81}, "lowest_empty": {"eV": 4.12, "share_near_the_defect": 0.0}}, "HSE06": {"highest_filled": {"eV": 0.56, "share_near_the_defect": 0.81}, "lowest_empty": {"eV": 5.24, "share_near_the_defect": 0.0}}}, "top_over_its_two_ends_eV": {"r²SCAN": [0.13, 0.52]}, "top_over_the_lowest_form_eV": {"r²SCAN": 0.53}}, {"hop": 4, "between_forms": ["G", "D"], "atoms_that_move_A": [["O", 1.95], ["O", 1.25]], "O_at_the_top": {"height_A": 3.42, "neighbours_A": {"Zr": [2.22, 2.31, 2.41, 2.51, 2.69], "O": [2.44, 2.45, 2.45, 2.53, 2.57, 2.64, 2.91, 2.91]}, "next_atom_beyond_those_A": 3.22, "Voronoi_volume_A3": 11.7, "Bader_charge_e": -1.33}, "levels": {"r²SCAN": {"highest_filled": {"eV": 0.53, "share_near_the_defect": 0.82}, "lowest_empty": {"eV": 4.08, "share_near_the_defect": 0.0}}, "HSE06": {"highest_filled": {"eV": 0.59, "share_near_the_defect": 0.82}, "lowest_empty": {"eV": 5.2, "share_near_the_defect": 0.0}}}, "top_over_its_two_ends_eV": {"r²SCAN": [0.16, 0.49]}, "top_over_the_lowest_form_eV": {"r²SCAN": 0.56}}, {"hop": 5, "between_forms": ["F", "A"], "atoms_that_move_A": [["O", 1.86], ["O", 1.84], ["O", 1.37], ["O", 0.82]], "O_at_the_top": {"height_A": 0.88, "neighbours_A": {"Zr": [2.06, 2.17]}, "next_atom_beyond_those_A": 2.47, "Voronoi_volume_A3": 11.8, "Bader_charge_e": -1.3}, "levels": {"r²SCAN": {"highest_filled": {"eV": 0.72, "share_near_the_defect": 0.95}, "lowest_empty": {"eV": 4.15, "share_near_the_defect": 0.0}}, "HSE06": {"highest_filled": {"eV": 0.8, "share_near_the_defect": 0.95}, "lowest_empty": {"eV": 5.26, "share_near_the_defect": 0.0}}}, "top_over_its_two_ends_eV": {"r²SCAN": [0.43, 0.71]}, "top_over_the_lowest_form_eV": {"r²SCAN": 0.71}}], "lowest_route_along_[010]": {"hops_in_a_repeat": 5, "repeat_A": {"[010]": 5.23, "[-101]": 0.0}, "highest_hop": 5, "migration_barrier_eV": {"r²SCAN": 0.71, "HSE06": 0.74, "DD-PBE0": 0.73, "PBEsol": 0.67}}, "lowest_route_along_[-101]": {"hops_in_a_repeat": 8, "repeat_A": {"[010]": 0.0, "[-101]": 8.0}, "highest_hop": 4, "migration_barrier_eV": {"r²SCAN": 0.56, "HSE06": 0.57, "DD-PBE0": 0.56, "PBEsol": 0.53}}}], "result": {"in the perfect crystal": {"migration_barrier_eV": {"r²SCAN": 0.2, "HSE06": 0.22, "DD-PBE0": 0.21, "PBEsol": 0.2}}, "along [010]": {"migration_barrier_eV": {"r²SCAN": 0.71, "HSE06": 0.74, "DD-PBE0": 0.73, "PBEsol": 0.67}}, "along [-101]": {"migration_barrier_eV": {"r²SCAN": 0.56, "HSE06": 0.57, "DD-PBE0": 0.56, "PBEsol": 0.53}}, "easiest_direction_less_the_perfect_crystal_eV": {"r²SCAN": 0.36, "HSE06": 0.35, "DD-PBE0": 0.34, "PBEsol": 0.33}, "agreement": "The methods agree on the sign. In r²SCAN, HSE06, DD-PBE0 and PBEsol the migration barrier is higher along the boundary. They span 0.03 eV, or 8% of the largest. A charged cell gives no segregation energy, so this doesn't say whether the boundary carries more or less than the crystal. A barrier can be higher only because the defect is bound.", "second_code": "On the same structures and the relaxations' k-points, r²SCAN gives the easiest route a migration barrier of 0.56 eV in our DFT code and 0.57 eV in VASP, 0% apart.", "log10_rates": {"about": "The common logarithm of (kT/h) exp(−E/kT), per second, with that migration barrier as E. The prefactor is assumed, and entropies and correlation are left out, so it may be off by a few powers of ten. It's for a defect that is already there.", "at_400_C": {"easiest direction": {"r²SCAN": 9.0, "HSE06": 8.9, "DD-PBE0": 9.0, "PBEsol": 9.2, "spread": 0.3}, "perfect crystal": {"r²SCAN": 11.6, "HSE06": 11.5, "DD-PBE0": 11.6, "PBEsol": 11.6, "spread": 0.1}}, "at_1000_C": {"easiest direction": {"r²SCAN": 11.2, "HSE06": 11.2, "DD-PBE0": 11.2, "PBEsol": 11.3, "spread": 0.1}, "perfect crystal": {"r²SCAN": 12.6, "HSE06": 12.6, "DD-PBE0": 12.6, "PBEsol": 12.6, "spread": 0.0}}}}, "structures": {"of": "the O interstitial, at the boundary, relaxed in r²SCAN", "cell_A": [[5.2251, 7.9967, 0.0], [-5.2251, 7.9967, 0.0], [0.0, 0.0, 34.0947]], "boundary_at_z_A": 17.05, "symbols": "Zr Zr Zr Zr Zr Zr Zr Zr Zr Zr Zr Zr O O O O O O O O O O O O O O O O O O O O O O O O Zr Zr Zr Zr Zr Zr Zr Zr Zr Zr Zr Zr Zr Zr Zr Zr Zr Zr Zr Zr Zr Zr Zr Zr Zr Zr Zr Zr Zr Zr Zr Zr Zr Zr Zr Zr Zr Zr Zr Zr Zr Zr Zr Zr Zr Zr Zr Zr Zr Zr Zr Zr Zr Zr Zr Zr Zr Zr Zr Zr Zr Zr Zr Zr Zr Zr Zr Zr O O O O O O O O O O O O O O O O O O O O O O O O O O O O O O O O O O O O O O O O O O O O O O O O O O O O O O O O O O O O O O O O O O O O O O O O O O O O O O O O O O O O O O O O O O O O O O O O O O O O O O O O O O O O O O O O O O O O O O O O O O O O O O O O O O O O O O O O O", "lowest_form_A": [[2.74, 4.02, 0.12], [0.2, 1.5, 1.65], [5.03, 6.0, 1.75], [5.03, 2.01, 32.34], [0.2, 5.5, 32.44], [2.74, 0.02, 33.97], [2.74, 12.02, 0.12], [0.2, 9.49, 1.65], [5.03, 14.0, 1.75], [5.03, 10.0, 32.34], [0.2, 13.49, 32.44], [2.74, 8.02, 33.97], [3.88, 2.02, 0.19], [1.08, 5.23, 0.31], [1.61, 2.96, 1.52], [3.98, 7.84, 1.58], [1.39, 7.75, 1.84], [3.68, 4.44, 1.92], [3.68, 0.44, 32.18], [1.39, 3.75, 32.26], [3.98, 3.84, 32.52], [1.61, 6.96, 32.58], [1.08, 1.23, 33.79], [3.88, 6.02, 33.91], [3.88, 10.02, 0.19], [1.08, 13.23, 0.31], [1.61, 10.96, 1.52], [3.98, 15.84, 1.58], [1.39, 15.74, 1.84], [3.68, 12.43, 1.92], [3.68, 8.44, 32.18], [1.39, 11.75, 32.26], [3.98, 11.84, 32.52], [1.61, 14.95, 32.58], [1.08, 9.23, 33.79], [3.88, 14.02, 33.91], [2.39, 3.53, 3.4], [2.83, 0.06, 3.49], [0.23, 5.6, 5.08], [5.01, 2.12, 5.18], [2.39, 7.66, 6.79], [2.84, 4.19, 6.88], [0.22, 1.71, 8.49], [5.01, 6.25, 8.58], [2.38, 3.77, 10.18], [2.84, 0.31, 10.3], [0.21, 5.82, 11.9], [5.04, 2.36, 11.98], [2.37, 7.86, 13.59], [2.89, 4.38, 13.61], [0.27, 2.15, 15.28], [4.99, 6.54, 15.39], [2.38, 4.01, 16.82], [2.52, 8.06, 17.15], [4.99, 2.51, 18.66], [0.28, 6.04, 18.83], [2.82, 0.45, 20.4], [2.4, 3.92, 20.5], [5.0, 6.38, 22.09], [0.22, 1.87, 22.2], [2.84, 4.32, 23.81], [2.38, 7.8, 23.91], [5.0, 2.26, 25.52], [0.22, 5.73, 25.6], [2.84, 0.2, 27.21], [2.39, 3.67, 27.3], [5.01, 6.12, 28.91], [0.22, 1.61, 29.02], [2.83, 4.06, 30.61], [2.39, 7.53, 30.7], [2.39, 11.52, 3.4], [2.83, 8.05, 3.48], [0.23, 13.59, 5.08], [5.01, 10.11, 5.19], [2.39, 15.65, 6.79], [2.84, 12.18, 6.88], [0.22, 9.71, 8.49], [5.01, 14.25, 8.59], [2.4, 11.78, 10.18], [2.83, 8.3, 10.29], [0.23, 13.86, 11.88], [4.99, 10.34, 11.98], [2.4, 15.93, 13.64], [2.8, 12.47, 13.65], [0.13, 9.89, 15.3], [5.17, 14.18, 15.52], [2.46, 11.92, 16.88], [2.51, 15.92, 17.11], [5.03, 10.52, 18.64], [0.19, 13.98, 18.77], [2.84, 8.48, 20.45], [2.4, 11.92, 20.49], [4.99, 14.39, 22.11], [0.21, 9.88, 22.2], [2.83, 12.32, 23.8], [2.38, 15.8, 23.9], [5.0, 10.26, 25.52], [0.22, 13.73, 25.6], [2.84, 8.19, 27.21], [2.38, 11.67, 27.3], [5.01, 14.12, 28.91], [0.22, 9.6, 29.02], [2.83, 12.05, 30.61], [2.39, 15.52, 30.7], [1.04, 5.04, 3.14], [3.94, 1.9, 3.18], [1.27, 1.71, 3.68], [4.24, 6.57, 3.7], [1.65, 7.05, 4.84], [3.9, 3.95, 4.86], [1.35, 3.77, 5.35], [3.54, 0.71, 5.4], [0.92, 1.06, 6.54], [3.95, 6.02, 6.56], [1.27, 5.83, 7.05], [4.33, 2.8, 7.1], [1.71, 3.1, 8.22], [3.89, 0.09, 8.26], [1.34, 7.88, 8.75], [3.49, 4.88, 8.8], [0.89, 5.15, 9.91], [3.96, 2.14, 9.96], [1.27, 1.93, 10.44], [4.36, 6.96, 10.48], [1.71, 7.19, 11.6], [3.88, 4.22, 11.63], [1.34, 3.97, 12.13], [3.48, 1.03, 12.22], [0.82, 1.24, 13.28], [3.98, 6.3, 13.32], [1.32, 5.99, 13.82], [4.49, 3.11, 13.83], [0.5, 4.28, 15.99], [3.78, 0.27, 15.24], [1.2, 0.17, 15.48], [3.52, 5.11, 15.49], [4.17, 2.82, 16.73], [1.56, 6.17, 17.07], [1.31, 1.98, 17.26], [4.2, 6.85, 17.36], [3.6, 1.03, 18.53], [1.26, 4.17, 18.68], [3.85, 4.28, 18.92], [1.53, 7.66, 19.05], [4.2, 6.96, 20.23], [1.26, 2.09, 20.24], [3.93, 2.27, 20.73], [1.03, 5.46, 20.8], [3.59, 4.92, 21.91], [1.32, 0.05, 21.94], [3.87, 0.23, 22.43], [1.66, 3.3, 22.46], [4.29, 2.91, 23.62], [1.27, 5.98, 23.65], [3.95, 6.15, 24.13], [0.92, 1.21, 24.17], [3.52, 0.86, 25.3], [1.34, 3.9, 25.34], [3.88, 4.1, 25.84], [1.68, 7.15, 25.87], [4.31, 6.79, 26.99], [1.27, 1.85, 27.04], [3.95, 2.03, 27.53], [0.94, 5.09, 27.55], [3.55, 4.7, 28.7], [1.34, 7.78, 28.74], [3.9, 7.95, 29.23], [1.64, 3.07, 29.26], [4.23, 2.57, 30.39], [1.27, 5.71, 30.41], [3.94, 5.9, 30.91], [1.04, 1.05, 30.94], [1.04, 13.04, 3.14], [3.94, 9.89, 3.18], [1.27, 9.71, 3.68], [4.24, 14.56, 3.7], [1.65, 15.05, 4.83], [3.9, 11.95, 4.86], [1.35, 11.77, 5.35], [3.54, 8.71, 5.4], [0.92, 9.07, 6.54], [3.95, 14.02, 6.56], [1.27, 13.83, 7.05], [4.33, 10.8, 7.1], [1.71, 11.11, 8.21], [3.89, 8.09, 8.25], [1.35, 15.88, 8.75], [3.5, 12.88, 8.79], [0.9, 13.16, 9.9], [3.95, 10.14, 9.95], [1.28, 9.95, 10.43], [4.36, 14.95, 10.5], [1.75, 15.21, 11.62], [3.88, 12.22, 11.63], [1.34, 12.02, 12.12], [3.46, 8.99, 12.19], [0.91, 9.27, 13.29], [3.98, 14.26, 13.35], [1.27, 14.08, 13.85], [4.29, 11.07, 13.85], [1.62, 11.39, 15.08], [3.76, 8.22, 15.18], [1.2, 8.06, 15.45], [3.38, 13.14, 15.51], [3.98, 10.56, 16.72], [1.3, 13.96, 16.86], [1.27, 9.91, 17.24], [4.21, 14.71, 17.38], [3.63, 9.04, 18.66], [1.25, 12.13, 18.61], [3.83, 12.22, 18.86], [1.58, 15.52, 18.96], [4.21, 14.96, 20.23], [1.26, 10.13, 20.27], [3.93, 10.32, 20.8], [1.01, 13.42, 20.75], [3.57, 12.94, 21.91], [1.32, 8.06, 21.97], [3.88, 8.22, 22.45], [1.66, 11.31, 22.47], [4.3, 10.92, 23.62], [1.28, 13.98, 23.64], [3.95, 14.16, 24.13], [0.93, 9.22, 24.18], [3.52, 8.86, 25.3], [1.34, 11.9, 25.34], [3.88, 12.1, 25.84], [1.69, 15.14, 25.87], [4.31, 14.79, 27.0], [1.27, 9.84, 27.04], [3.95, 10.02, 27.53], [0.93, 13.09, 27.55], [3.55, 12.7, 28.7], [1.34, 15.77, 28.74], [3.9, 15.95, 29.23], [1.64, 11.07, 29.26], [4.23, 10.56, 30.39], [1.27, 13.71, 30.41], [3.94, 13.89, 30.91], [1.04, 9.05, 30.95], [2.11, 2.97, 14.86]], "top_of_the_easiest_route_A": [[2.74, 4.02, 0.12], [0.2, 1.5, 1.65], [5.03, 6.0, 1.75], [5.03, 2.01, 32.34], [0.2, 5.5, 32.44], [2.74, 0.02, 33.97], [2.74, 12.02, 0.12], [0.2, 9.49, 1.65], [5.03, 14.0, 1.75], [5.03, 10.0, 32.34], [0.2, 13.49, 32.44], [2.74, 8.02, 33.97], [3.88, 2.02, 0.19], [1.08, 5.23, 0.31], [1.61, 2.96, 1.52], [3.98, 7.84, 1.58], [1.39, 7.75, 1.84], [3.68, 4.44, 1.92], [3.68, 0.44, 32.18], [1.39, 3.75, 32.26], [3.98, 3.84, 32.52], [1.61, 6.96, 32.58], [1.08, 1.23, 33.79], [3.88, 6.02, 33.91], [3.88, 10.02, 0.19], [1.08, 13.23, 0.31], [1.61, 10.96, 1.52], [3.98, 15.84, 1.58], [1.39, 15.74, 1.84], [3.68, 12.43, 1.92], [3.68, 8.44, 32.18], [1.39, 11.75, 32.26], [3.98, 11.84, 32.52], [1.61, 14.95, 32.58], [1.08, 9.23, 33.79], [3.88, 14.02, 33.91], [2.4, 3.52, 3.39], [2.83, 0.05, 3.47], [0.24, 5.58, 5.06], [5.02, 2.1, 5.17], [2.4, 7.63, 6.77], [2.85, 4.17, 6.86], [0.24, 1.69, 8.46], [5.02, 6.22, 8.55], [2.41, 3.74, 10.15], [2.86, 0.27, 10.25], [0.24, 5.8, 11.85], [5.03, 2.32, 11.93], [2.43, 7.84, 13.54], [2.86, 4.38, 13.63], [0.23, 1.91, 15.24], [5.08, 6.41, 15.4], [2.5, 3.92, 16.91], [2.88, 8.43, 17.0], [5.19, 2.59, 18.75], [0.32, 5.95, 18.72], [2.87, 0.48, 20.45], [2.38, 4.01, 20.63], [5.05, 6.41, 22.07], [0.16, 1.88, 22.21], [2.84, 4.37, 23.86], [2.37, 7.82, 23.89], [4.98, 2.28, 25.53], [0.2, 5.78, 25.61], [2.82, 0.21, 27.21], [2.37, 3.7, 27.32], [5.0, 6.14, 28.93], [0.21, 1.62, 29.02], [2.83, 4.06, 30.61], [2.39, 7.54, 30.69], [2.4, 11.52, 3.39], [2.83, 8.05, 3.47], [0.24, 13.58, 5.06], [5.02, 10.1, 5.17], [2.4, 15.63, 6.77], [2.85, 12.16, 6.86], [0.24, 9.69, 8.46], [5.02, 14.21, 8.55], [2.41, 11.74, 10.15], [2.86, 8.27, 10.24], [0.24, 13.79, 11.85], [5.03, 10.32, 11.94], [2.44, 15.84, 13.56], [2.87, 12.39, 13.62], [0.23, 9.91, 15.22], [5.08, 14.42, 15.39], [2.5, 11.94, 16.88], [2.86, 16.42, 17.06], [5.1, 10.64, 18.84], [0.39, 14.02, 18.75], [2.68, 8.19, 20.3], [2.64, 12.0, 20.68], [5.15, 14.28, 21.83], [0.22, 9.91, 22.23], [2.82, 12.4, 23.92], [2.43, 15.79, 23.88], [5.0, 10.27, 25.5], [0.19, 13.78, 25.63], [2.82, 8.22, 27.21], [2.37, 11.68, 27.32], [5.0, 14.13, 28.93], [0.21, 9.61, 29.02], [2.83, 12.06, 30.62], [2.38, 15.53, 30.69], [1.04, 5.03, 3.14], [3.95, 1.89, 3.18], [1.28, 1.7, 3.67], [4.25, 6.57, 3.7], [1.66, 7.04, 4.82], [3.91, 3.94, 4.86], [1.36, 3.75, 5.34], [3.54, 0.7, 5.39], [0.93, 1.04, 6.52], [3.96, 6.0, 6.55], [1.29, 5.8, 7.03], [4.35, 2.79, 7.09], [1.74, 3.07, 8.2], [3.9, 0.06, 8.24], [1.36, 7.85, 8.73], [3.51, 4.85, 8.78], [0.91, 5.11, 9.88], [3.98, 2.11, 9.93], [1.3, 1.91, 10.42], [4.37, 6.9, 10.46], [1.75, 7.17, 11.57], [3.91, 4.17, 11.61], [1.37, 3.97, 12.11], [3.54, 0.93, 12.15], [0.95, 1.25, 13.28], [3.98, 6.19, 13.3], [1.31, 6.02, 13.81], [4.31, 2.96, 13.81], [1.67, 3.37, 15.0], [3.93, 0.23, 15.03], [1.38, 0.1, 15.52], [3.66, 4.97, 15.54], [3.9, 2.33, 16.57], [1.13, 5.53, 16.7], [1.22, 2.12, 17.23], [4.33, 7.01, 17.28], [3.65, 1.28, 18.73], [1.54, 4.16, 18.73], [4.11, 4.31, 18.62], [1.67, 7.63, 18.54], [4.33, 7.01, 20.13], [1.27, 2.08, 20.3], [3.88, 2.42, 20.87], [1.66, 6.08, 20.56], [3.66, 4.94, 21.95], [1.36, 0.08, 21.94], [3.93, 0.18, 22.38], [1.58, 3.47, 22.45], [4.26, 2.92, 23.64], [1.23, 6.01, 23.6], [3.89, 6.17, 24.19], [0.95, 1.27, 24.14], [3.52, 0.88, 25.3], [1.33, 3.95, 25.34], [3.88, 4.12, 25.87], [1.65, 7.2, 25.85], [4.27, 6.8, 27.02], [1.26, 1.88, 27.04], [3.93, 2.04, 27.54], [0.93, 5.12, 27.57], [3.54, 4.71, 28.72], [1.34, 7.79, 28.74], [3.9, 7.97, 29.25], [1.62, 3.08, 29.27], [4.23, 2.57, 30.4], [1.27, 5.72, 30.42], [3.94, 5.9, 30.93], [1.04, 1.06, 30.96], [1.04, 13.03, 3.14], [3.95, 9.89, 3.18], [1.28, 9.7, 3.67], [4.24, 14.56, 3.7], [1.66, 15.03, 4.82], [3.91, 11.94, 4.86], [1.36, 11.75, 5.34], [3.54, 8.7, 5.39], [0.93, 9.04, 6.52], [3.96, 14.0, 6.55], [1.29, 13.8, 7.03], [4.35, 10.79, 7.09], [1.74, 11.07, 8.19], [3.9, 8.06, 8.24], [1.36, 15.85, 8.73], [3.51, 12.85, 8.78], [0.91, 13.12, 9.88], [3.98, 10.11, 9.93], [1.3, 9.9, 10.41], [4.37, 14.9, 10.46], [1.74, 15.17, 11.58], [3.91, 12.16, 11.61], [1.36, 11.97, 12.1], [3.54, 8.92, 12.15], [0.95, 9.25, 13.25], [3.98, 14.22, 13.28], [1.31, 14.03, 13.81], [4.33, 10.97, 13.81], [1.65, 11.39, 14.94], [3.94, 8.18, 15.0], [1.37, 8.11, 15.47], [3.62, 13.01, 15.49], [3.86, 10.28, 16.49], [1.12, 13.52, 16.75], [1.24, 10.15, 17.16], [4.3, 15.02, 17.27], [3.64, 9.22, 18.72], [1.59, 12.16, 18.8], [4.11, 12.3, 18.19], [1.8, 15.55, 18.74], [4.37, 15.1, 20.08], [1.22, 10.04, 20.27], [3.85, 10.27, 20.85], [1.07, 13.52, 20.72], [3.34, 13.31, 22.11], [1.33, 8.13, 22.0], [3.9, 8.17, 22.44], [1.7, 11.38, 22.45], [4.28, 10.99, 23.61], [1.21, 14.03, 23.69], [3.86, 14.21, 24.36], [0.96, 9.3, 24.19], [3.54, 8.87, 25.3], [1.32, 11.95, 25.37], [3.88, 12.08, 25.88], [1.63, 15.22, 25.88], [4.3, 14.81, 27.04], [1.26, 9.87, 27.05], [3.93, 10.02, 27.54], [0.94, 13.13, 27.57], [3.54, 12.7, 28.72], [1.33, 15.79, 28.75], [3.9, 15.97, 29.26], [1.62, 11.08, 29.27], [4.22, 10.57, 30.4], [1.27, 13.72, 30.42], [3.94, 13.9, 30.93], [1.04, 9.05, 30.95], [-0.25, 4.55, 20.46]]}, "run_times": ["search for forms and paths on the learned potential PET-MAD (241 atoms): 6,698 s on 16 vCPUs (AMD EPYC).", "r²SCAN relaxations of forms, paths and saddles in our DFT code, 102 runs (241 atoms): 63 to 3,378 s each on 16 vCPUs (AMD EPYC, Intel Xeon).", "search for forms and paths on the learned potential PET-MAD, 11 runs (241 atoms): 2 to 7,921 s each on 8 vCPUs (AMD EPYC, Intel Xeon).", "r²SCAN single point, with a search for lower electronic states, in our DFT code, 13 runs (241 atoms): 21 to 26 s each on one H100.", "HSE06 stresses of the perfect crystal, for its lattice, in our DFT code (12 atoms): 40 s on 16 vCPUs (AMD EPYC).", "HSE06 single point, with a search for lower electronic states, in our DFT code, 5 runs (241 atoms): 54 to 59 s each on one H100.", "r²SCAN electronic permittivity of the perfect crystal in our DFT code (12 atoms): 41 s on 16 vCPUs (AMD EPYC).", "DD-PBE0 stresses of the perfect crystal, for its lattice, in our DFT code (12 atoms): 44 s on 16 vCPUs (AMD EPYC).", "DD-PBE0 single point, with a search for lower electronic states, in our DFT code, 5 runs (241 atoms): 63 to 64 s each on one H100.", "PBEsol stresses of the perfect crystal, for its lattice, in our DFT code (12 atoms): 12 s on 16 vCPUs (AMD EPYC).", "PBEsol single point, with a search for lower electronic states, in our DFT code, 5 runs (241 atoms): 15 to 16 s each on one H100.", "r²SCAN single point, with a search for lower electronic states, in our DFT code, 5 runs (240 to 241 atoms): 18 to 30 s each on one H200.", "HSE06 single point, with a search for lower electronic states, in our DFT code, 4 runs (240 to 241 atoms): 51 to 63 s each on one H200.", "DD-PBE0 single point, with a search for lower electronic states, in our DFT code, 4 runs (240 to 241 atoms): 60 to 66 s each on one H200.", "PBEsol single point, with a search for lower electronic states, in our DFT code, 4 runs (240 to 241 atoms): 12 to 16 s each on one H200.", "r²SCAN band edges of the perfect crystal in our DFT code (12 atoms): 7 s on 16 vCPUs (Intel Xeon).", "HSE06 band edges of the perfect crystal in our DFT code (12 atoms): 17 s on 16 vCPUs (AMD EPYC).", "DD-PBE0 band edges of the perfect crystal in our DFT code (12 atoms): 18 s on 16 vCPUs (AMD EPYC).", "PBEsol band edges of the perfect crystal in our DFT code (12 atoms): 7 s on 16 vCPUs (AMD EPYC)."]}